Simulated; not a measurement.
{"series": "Sn clusters on monolayer 1T-PtSe₂", "what_changes": "the number of atoms", "about": "These values are gathered from the members' own records, and the series may have further members that aren't given here. A pair of members is compared in the methods that have both. The methods disagree on it if two put it in opposite orders, each by more than any stated margin, and it's otherwise too close to tell if one is within that margin. Signs are counted likewise. A percentage is null where the mean size is within the margin. Agreement between methods doesn't show that they're right.", "quantities": [{"quantity": "heaped less flat, for the whole cluster (positive if flat is lower), in eV", "methods_and_checks": ["Slab DFT in our DFT code, on the lowest flat and heaped clusters that a search with learned potentials and DFT found. Each semilocal method relaxed those, and any hybrid's or VASP's values are single points. A positive binding is a gain. One that breaks or much stretches a bond of the slab counts as reacted, and is used only where no other was found, or where most clusters react. A cluster is heaped if an atom sits on top of others, or stands over 1.2 Å above one and clearly further from the slab, so an upright one counts. Any other is called flat, and can be tilted, puckered or even three-dimensional. Either may be a saddle. This method missed our own marks against measurements. In r²SCAN+rVV10, dimers' binding on metals had a median error of 47% (0.09 eV; always guessing the measured median gives 34%), too strong in 6 of 14, with the right sign in 10 of 11 changes over 0.1 eV. Lone atoms' binding, nearly all on metals, had a median error of 26% (0.53 eV; always guessing the measured median gives 15%), too strong in 21 of 26, with the right sign in 48 of 62 changes over 0.1 eV. Whether the flat cluster of six is the lower gave the observed wetting in 50 of 59 pairs, and wrongly said 'wets' in 9 and 'does not wet' in 0, while guessing that metals alone are wetted gets 50. No nitride, silica or passivated face was among these. The search can miss a form's lowest cluster, and the slab, its mesh or a sheet's cell can be too small. A search of twice the effort from another seed, on 25 random pairs whose surface mostly stays intact, ended over 0.1 eV lower for 8 of 129 structures and as much higher for 1 (by at most 1.2 eV, or 11% of that one's binding against free atoms). It found 6 forms that the first hadn't, and missed 3. With a denser mesh (and a metal one layer thicker) or a wider sheet, the binding per atom of 12 clusters of four against free atoms moved by at most 0.09 eV (2%). Heaped less flat moved by at most 0.11 eV (10% of its mean size), but for one case whose new search missed the lowest heap, by 2.0 eV."], "members": [{"member": "2 atoms", "note": "Its own record lists doubts.", "r²SCAN+rVV10": 0.86, "PBEsol": 0.92, "rev-vdW-DF2": 0.94, "HSE06+D3(BJ)": 1.04}, {"member": "3 atoms", "note": "Its own record lists doubts.", "r²SCAN+rVV10": 0.4, "PBEsol": 0.17, "rev-vdW-DF2": 0.25}, {"member": "4 atoms", "note": "Its own record lists doubts.", "r²SCAN+rVV10": 0.42, "PBEsol": 0.16, "rev-vdW-DF2": 0.26, "HSE06+D3(BJ)": 0.59}, {"member": "5 atoms", "note": "Its own record lists doubts.", "r²SCAN+rVV10": -0.19, "PBEsol": -0.37, "rev-vdW-DF2": -0.22}, {"member": "6 atoms", "note": "Its own record lists doubts.", "r²SCAN+rVV10": -0.9, "PBEsol": -0.91, "rev-vdW-DF2": -0.71, "HSE06+D3(BJ)": -0.44}], "agreement": {"margin": 0.05, "all methods": {"on_each_member's_sign": {"agree": 5, "disagree": 0}, "on_each_pair's_order": {"agree": 9, "disagree": 0, "too_close_to_tell": 1}}, "PBEsol against r²SCAN+rVV10": {"on_each_member's_sign": {"agree": 5, "disagree": 0}, "on_each_pair's_order": {"agree": 9, "disagree": 0, "too_close_to_tell": 1}, "mean_difference": -0.124, "mean_absolute_difference_as_percent_of_the_mean_size": 26.7, "mean_absolute_difference_in_changes_between_members_as_percent_of_their_mean_size": 20.8}, "rev-vdW-DF2 against r²SCAN+rVV10": {"on_each_member's_sign": {"agree": 5, "disagree": 0}, "on_each_pair's_order": {"agree": 9, "disagree": 0, "too_close_to_tell": 1}, "mean_difference": -0.014, "mean_absolute_difference_as_percent_of_the_mean_size": 22.0, "mean_absolute_difference_in_changes_between_members_as_percent_of_their_mean_size": 22.5}, "HSE06+D3(BJ) against r²SCAN+rVV10": {"on_each_member's_sign": {"agree": 3, "disagree": 0}, "on_each_pair's_order": {"agree": 3, "disagree": 0}, "mean_difference": 0.27, "mean_absolute_difference_as_percent_of_the_mean_size": 37.2, "mean_absolute_difference_in_changes_between_members_as_percent_of_their_mean_size": 16.5}}}, {"quantity": "binding of the last atom, against a lone adatom, in eV", "methods_and_checks": ["Slab DFT in our DFT code, on the lowest flat and heaped clusters that a search with learned potentials and DFT found. Each semilocal method relaxed those, and any hybrid's or VASP's values are single points. A positive binding is a gain. One that breaks or much stretches a bond of the slab counts as reacted, and is used only where no other was found, or where most clusters react. A cluster is heaped if an atom sits on top of others, or stands over 1.2 Å above one and clearly further from the slab, so an upright one counts. Any other is called flat, and can be tilted, puckered or even three-dimensional. Either may be a saddle. This method missed our own marks against measurements. In r²SCAN+rVV10, dimers' binding on metals had a median error of 47% (0.09 eV; always guessing the measured median gives 34%), too strong in 6 of 14, with the right sign in 10 of 11 changes over 0.1 eV. Lone atoms' binding, nearly all on metals, had a median error of 26% (0.53 eV; always guessing the measured median gives 15%), too strong in 21 of 26, with the right sign in 48 of 62 changes over 0.1 eV. Whether the flat cluster of six is the lower gave the observed wetting in 50 of 59 pairs, and wrongly said 'wets' in 9 and 'does not wet' in 0, while guessing that metals alone are wetted gets 50. No nitride, silica or passivated face was among these. The search can miss a form's lowest cluster, and the slab, its mesh or a sheet's cell can be too small. A search of twice the effort from another seed, on 25 random pairs whose surface mostly stays intact, ended over 0.1 eV lower for 8 of 129 structures and as much higher for 1 (by at most 1.2 eV, or 11% of that one's binding against free atoms). It found 6 forms that the first hadn't, and missed 3. With a denser mesh (and a metal one layer thicker) or a wider sheet, the binding per atom of 12 clusters of four against free atoms moved by at most 0.09 eV (2%). Heaped less flat moved by at most 0.11 eV (10% of its mean size), but for one case whose new search missed the lowest heap, by 2.0 eV."], "members": [{"member": "2 atoms", "note": "Its own record lists doubts.", "r²SCAN+rVV10": 1.06, "PBEsol": 0.78, "rev-vdW-DF2": 0.81, "HSE06+D3(BJ)": 1.24}, {"member": "3 atoms", "note": "Its own record lists doubts.", "r²SCAN+rVV10": 1.54, "PBEsol": 1.28, "rev-vdW-DF2": 1.2}, {"member": "4 atoms", "note": "Its own record lists doubts.", "r²SCAN+rVV10": 1.39, "PBEsol": 1.34, "rev-vdW-DF2": 1.25}, {"member": "5 atoms", "note": "Its own record lists doubts.", "r²SCAN+rVV10": 1.44, "PBEsol": 1.42, "rev-vdW-DF2": 1.22}, {"member": "6 atoms", "note": "Its own record lists doubts.", "r²SCAN+rVV10": 1.73, "PBEsol": 1.46, "rev-vdW-DF2": 1.33}], "agreement": {"margin": 0.05, "all methods": {"on_each_member's_sign": {"agree": 5, "disagree": 0}, "on_each_pair's_order": {"agree": 6, "disagree": 2, "too_close_to_tell": 2}}, "PBEsol against r²SCAN+rVV10": {"on_each_member's_sign": {"agree": 5, "disagree": 0}, "on_each_pair's_order": {"agree": 6, "disagree": 2, "too_close_to_tell": 2}, "mean_difference": -0.176, "mean_absolute_difference_as_percent_of_the_mean_size": 12.3, "mean_absolute_difference_in_changes_between_members_as_percent_of_their_mean_size": 49.7}, "rev-vdW-DF2 against r²SCAN+rVV10": {"on_each_member's_sign": {"agree": 5, "disagree": 0}, "on_each_pair's_order": {"agree": 7, "disagree": 0, "too_close_to_tell": 3}, "mean_difference": -0.27, "mean_absolute_difference_as_percent_of_the_mean_size": 18.9, "mean_absolute_difference_in_changes_between_members_as_percent_of_their_mean_size": 43.0}}}]}